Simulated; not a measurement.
{"series": "The wires of Pt2Si (space group I4/mmm) along [110]", "what_changes": "the diameter, and with it the cross-section's shape and any surplus element", "about": "These values are gathered from the members' own records, and the series may have further members that aren't given here. A pair of members is compared in the methods that have both. The methods disagree on it if two put it in opposite orders, each by more than any stated margin, and it's otherwise too close to tell if one is within that margin. Signs are counted likewise. A percentage is null where the mean size is within the margin. Agreement between methods doesn't show that they're right.", "quantities": [{"quantity": "the ballistic conductance per area along [110], in 1/(fΩ m²)", "methods_and_checks": ["Plane-wave DFT in VASP, for perfect, free-standing cuts through the crystal, relaxed in r²SCAN in their shortest repeat, and scaled to each other method's lattice. PBEsol+SOC has spin–orbit coupling. Sizes are nominal. The ballistic conductance counts the open channels at 300 K, and isn't a resistivity. It hasn't been checked against measurements."], "members": [{"member": "0.46 nm, of Pt4Si2", "note": "An atom moved by 1.5 Å from the ideal cut, so this has partly rebuilt itself, and may no longer have the named faces or the crystal's packing. In r²SCAN two starts ended in different states of the spins. ", "r²SCAN": 0.968, "PBEsol": 0.953, "RPBE": 0.92, "PBEsol+SOC": 0.912}, {"member": "0.65 nm, of Pt8Si4", "note": "An atom moved by 0.7 Å from the ideal cut, so this has partly rebuilt itself, and may no longer have the named faces or the crystal's packing. In r²SCAN, PBEsol and RPBE it has a gap, so only thermal carriers conduct, and their number is very unsure, as these functionals usually underestimate gaps. The work function is then counted from within that gap. In PBEsol+SOC the conductance changes by over half within 0.1 eV of the chemical potential, so a small error in the levels would move it much.", "r²SCAN": 0.283, "PBEsol": 0.339, "RPBE": 0.298, "PBEsol+SOC": 0.333}, {"member": "0.80 nm, of Pt12Si6", "note": "In r²SCAN and PBEsol+SOC it has a gap, so only thermal carriers conduct, and their number is very unsure, as these functionals usually underestimate gaps. The work function is then counted from within that gap. In RPBE the conductance changes by over half within 0.1 eV of the chemical potential, so a small error in the levels would move it much.", "r²SCAN": 0.164, "PBEsol": 0.246, "RPBE": 0.179, "PBEsol+SOC": 0.101}, {"member": "0.92 nm, of Pt16Si8", "note": "In r²SCAN, RPBE and PBEsol+SOC it has a gap, so only thermal carriers conduct, and their number is very unsure, as these functionals usually underestimate gaps. The work function is then counted from within that gap. In PBEsol the conductance changes by over half within 0.1 eV of the chemical potential, so a small error in the levels would move it much.", "r²SCAN": 0.0762, "PBEsol": 0.157, "RPBE": 0.0634, "PBEsol+SOC": 0.127}], "agreement": {"margin": 0.02, "all methods": {"on_each_member's_sign": {"agree": 4, "disagree": 0}, "on_each_pair's_order": {"agree": 5, "disagree": 1}}, "PBEsol against r²SCAN": {"on_each_member's_sign": {"agree": 4, "disagree": 0}, "on_each_pair's_order": {"agree": 6, "disagree": 0}, "mean_difference": 0.051, "mean_absolute_difference_as_percent_of_the_mean_size": 15.7, "mean_absolute_difference_in_changes_between_members_as_percent_of_their_mean_size": 11.3}, "RPBE against r²SCAN": {"on_each_member's_sign": {"agree": 4, "disagree": 0}, "on_each_pair's_order": {"agree": 6, "disagree": 0}, "mean_difference": -0.0077, "mean_absolute_difference_as_percent_of_the_mean_size": 6.1, "mean_absolute_difference_in_changes_between_members_as_percent_of_their_mean_size": 7.8}, "PBEsol+SOC against r²SCAN": {"on_each_member's_sign": {"agree": 4, "disagree": 0}, "on_each_pair's_order": {"agree": 5, "disagree": 1}, "mean_difference": -0.00455, "mean_absolute_difference_as_percent_of_the_mean_size": 14.7, "mean_absolute_difference_in_changes_between_members_as_percent_of_their_mean_size": 16.0}}}, {"quantity": "the excess energy over the bulk and any surplus element, for the nominal surface, in J/m²", "methods_and_checks": ["Plane-wave DFT in VASP, for perfect, free-standing cuts through the crystal, relaxed in r²SCAN in their shortest repeat, and scaled to each other method's lattice. PBEsol+SOC has spin–orbit coupling. Sizes are nominal. The ballistic conductance counts the open channels at 300 K, and isn't a resistivity. It hasn't been checked against measurements."], "members": [{"member": "0.46 nm, of Pt4Si2", "note": "An atom moved by 1.5 Å from the ideal cut, so this has partly rebuilt itself, and may no longer have the named faces or the crystal's packing. In r²SCAN two starts ended in different states of the spins. ", "r²SCAN": 1.65, "PBEsol": 1.79, "RPBE": 1.2}, {"member": "0.65 nm, of Pt8Si4", "note": "An atom moved by 0.7 Å from the ideal cut, so this has partly rebuilt itself, and may no longer have the named faces or the crystal's packing. In r²SCAN, PBEsol and RPBE it has a gap, so only thermal carriers conduct, and their number is very unsure, as these functionals usually underestimate gaps. The work function is then counted from within that gap. In PBEsol+SOC the conductance changes by over half within 0.1 eV of the chemical potential, so a small error in the levels would move it much.", "r²SCAN": 1.77, "PBEsol": 1.91, "RPBE": 1.34}, {"member": "0.80 nm, of Pt12Si6", "note": "In r²SCAN and PBEsol+SOC it has a gap, so only thermal carriers conduct, and their number is very unsure, as these functionals usually underestimate gaps. The work function is then counted from within that gap. In RPBE the conductance changes by over half within 0.1 eV of the chemical potential, so a small error in the levels would move it much.", "r²SCAN": 1.79, "PBEsol": 1.94, "RPBE": 1.37}, {"member": "0.92 nm, of Pt16Si8", "note": "In r²SCAN, RPBE and PBEsol+SOC it has a gap, so only thermal carriers conduct, and their number is very unsure, as these functionals usually underestimate gaps. The work function is then counted from within that gap. In PBEsol the conductance changes by over half within 0.1 eV of the chemical potential, so a small error in the levels would move it much.", "r²SCAN": 1.75, "PBEsol": 1.89, "RPBE": 1.33}], "agreement": {"margin": 0.03, "all methods": {"on_each_member's_sign": {"agree": 4, "disagree": 0}, "on_each_pair's_order": {"agree": 4, "disagree": 0, "too_close_to_tell": 2}}, "PBEsol against r²SCAN": {"on_each_member's_sign": {"agree": 4, "disagree": 0}, "on_each_pair's_order": {"agree": 4, "disagree": 0, "too_close_to_tell": 2}, "mean_difference": 0.142, "mean_absolute_difference_as_percent_of_the_mean_size": 8.2, "mean_absolute_difference_in_changes_between_members_as_percent_of_their_mean_size": 6.8}, "RPBE against r²SCAN": {"on_each_member's_sign": {"agree": 4, "disagree": 0}, "on_each_pair's_order": {"agree": 4, "disagree": 0, "too_close_to_tell": 2}, "mean_difference": -0.43, "mean_absolute_difference_as_percent_of_the_mean_size": 24.7, "mean_absolute_difference_in_changes_between_members_as_percent_of_their_mean_size": 22.7}}}]}